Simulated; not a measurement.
{"formula": "Mg2Pt3Cu", "space_group": "Cmmm", "property": "Bader charges", "method": {"name": "r²SCAN, with Bader's analysis of the density", "program": "our DFT code", "known_error": "In our tests on over 100 crystals, our DFT code's and VASP's mean charges of an element differed by 0.01 e in the median, and by about 0.3 e at most, in perchlorates, where our DFT code's match a calculation with all the electrons."}, "notes": ["Sites are numbered by element in the order of the structure's list, and are given only where an element's atoms differ by 0.05 e or more.", "A Bader charge is not an oxidation state: in a salt it's usually smaller, and in an alloy it also counts how the atoms share the space.", "Our own script averages the atoms' charges, and gives any maximum of the density on a bond between two like atoms of a non-metal or metalloid to those atoms.", "Electrons between the atoms, as in an electride, count as an atom's unless the density has a maximum there.", "The values leave out spin–orbit coupling."], "structure": {"cell": {"a": 4.012, "b": 12.144, "c": 3.62}, "sites": [["Mg", "4i", 0, 0.3384, 0], ["Pt", "2c", 0.5, 0, 0.5], ["Pt", "4j", 0, 0.1645, 0.5], ["Cu", "2a", 0, 0, 0]], "relaxed_in": "r²SCAN", "starting_structure": "a guess, made by putting other elements into another crystal's structure, and relaxing or resizing it with learned potentials"}, "values": {"mean_charges_e": {"Mg": 1.63, "Pt": -1.15, "Cu": 0.19}, "charges_of_unlike_sites_e": {"Pt1": -0.97, "Pt2": -1.24}, "mean_basin_volumes_Å3": {"Mg": 5.0, "Pt": 22.2, "Cu": 11.7}}, "ground_state": {"method": "r²SCAN", "program": "our DFT code", "energy_above_hull_meV_per_atom": 0, "magnetic_order": "none"}, "run_times": {"this_property": ["Our DFT code, r²SCAN single point with Bader charges (6 atoms, 972 k-points): 24 s on 4 vCPUs (AMD EPYC)."]}}